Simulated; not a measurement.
{"formula": "Hf4GeP7", "space_group": "Pm", "property": "Bader charges", "method": {"name": "r²SCAN, with Bader's analysis of the density", "program": "our DFT code", "known_error": "In our tests on over 100 crystals, our DFT code's and VASP's mean charges of an element differed by 0.01 e in the median, and by about 0.3 e at most, in perchlorates, where our DFT code's match a calculation with all the electrons."}, "notes": ["Sites are numbered by element in the order of the structure's list, and are given only where an element's atoms differ by 0.05 e or more.", "A Bader charge is not an oxidation state: in a salt it's usually smaller, and in an alloy it also counts how the atoms share the space.", "Our own script averages the atoms' charges, and gives any maximum of the density on a bond between two like atoms of a non-metal or metalloid to those atoms.", "Electrons between the atoms, as in an electride, count as an atom's unless the density has a maximum there.", "The values leave out spin–orbit coupling."], "values": {"mean_charges_e": {"Hf": 1.82, "Ge": -0.21, "P": -1.01}, "charges_of_unlike_sites_e": {"Hf1": 1.8, "Hf2": 1.83, "Hf3": 1.78, "Hf4": 1.85, "P1": -1.19, "P2": -0.61, "P3": -1.22, "P4": -0.66, "P5": -1.24, "P6": -0.94, "P7": -1.19}, "mean_basin_volumes_Å3": {"Hf": 12.5, "Ge": 16.1, "P": 19.0}}, "structure": {"cell": {"a": 6.464, "b": 3.508, "c": 8.79, "beta": 90.3}, "sites": [["Hf", "1a", 0, 0, 0], ["Hf", "1a", 0.5001, 0, 0.1818], ["Hf", "1b", 0.0572, 0.5, 0.5142], ["Hf", "1b", 0.5561, 0.5, 0.6794], ["Ge", "1a", 0.901, 0, 0.3007], ["P", "1a", 0.3712, 0, 0.4903], ["P", "1a", 0.3924, 0, 0.8836], ["P", "1a", 0.8718, 0, 0.7], ["P", "1b", 0.1705, 0.5, 0.8045], ["P", "1b", 0.1768, 0.5, 0.1966], ["P", "1b", 0.6669, 0.5, 0.3837], ["P", "1b", 0.6811, 0.5, 0.9881]], "relaxed_in": "r²SCAN", "starting_structure": "a guess, made by putting other elements into another crystal's structure, and relaxing or resizing it with learned potentials"}, "ground_state": {"method": "r²SCAN", "program": "our DFT code", "energy_above_hull_meV_per_atom": 46, "magnetic_order": "none"}, "run_times": {"this_property": ["Our DFT code, r²SCAN single point with Bader charges (12 atoms, 420 k-points): 25 s on 16 vCPUs (AMD EPYC)."]}}